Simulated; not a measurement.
{"formula": "RhPdP", "space_group": "Pnma", "property": "orbital make-up of the electronic states", "method": {"name": "r²SCAN, with Löwdin's projections of the states", "program": "our DFT code", "known_error": "In our tests on 61 crystals, our DFT code and VASP agreed within 0.05 eV on a centre and 1 point on a share nine times in ten, but another choice of orbitals often changes a share by 10 to 60% of itself, and typically moves a centre by 0.1 eV, or by 0.3 for an early metal's d and 0.7 for a metal's p."}, "notes": ["Our DFT code projects the states on free atoms' orbitals, made orthogonal by Löwdin's method, and our own script averages over energy, so counts and shares are approximate.", "A shell's centre is the mean energy of the middle 80% of its filled states, over all its element's atoms, and its marks are the means around their 10% and 90% points. Its count includes its share of the bonds, so a formally empty shell has one too.", "Energies are from the Fermi level, and states are counted down to −12 eV, or −17 for P 3p. A shell may have gaps between its marks, so its centre is a mean and needn't be a level. Weight in a distant band can pull a mark far out, and the centre too.", "Densities of states are of both spins, and are converged to about 5%, except beside narrow peaks and in dips. Those at the Fermi level are averaged over about 0.1 eV, so beside a steep edge they take in its tail.", "The rest of the states lies in shells that aren't named, such as most elements' outer s, or in no orbital, as between the atoms. Most metals' empty p shells aren't projected on, so their neighbours' counts and shares take in part of that weight."], "caution": "The crystal's structure or ground state is in some doubt; see the notes after the results.", "values": {"filled_shells": {"Rh 4d": {"electrons_per_atom": 8.2, "centre_eV": -3.32, "lower_mark_eV": -6.2, "upper_mark_eV": -1.0}, "Pd 4d": {"electrons_per_atom": 9.2, "centre_eV": -3.12, "lower_mark_eV": -5.5, "upper_mark_eV": -1.3}, "P 3p": {"electrons_per_atom": 3.4, "centre_eV": -5.48, "lower_mark_eV": -7.2, "upper_mark_eV": -1.6}}, "states_at_the_fermi_level_per_eV_per_atom": 0.18, "mean_states_per_eV_per_atom_in_ranges_from_the_fermi_level": {"−1.5 to 0 eV": 0.71, "−0.3 to 0 eV": 0.31, "0 to 0.3 eV": 0.12, "0 to 1.5 eV": 0.32}, "shares_at_the_fermi_level_percent": {"Rh 4d": 40, "P 3p": 26, "Pd 4d": 21, "the rest": 14}, "states_at_the_fermi_level_per_eV_per_atom_of_its_element": {"Rh 4d": 0.22, "Pd 4d": 0.11, "P 3p": 0.14}}, "structure": {"cell": {"a": 6.507, "b": 3.712, "c": 6.85}, "sites": [["Rh", "4c", 0.1383, 0.25, 0.0793], ["Pd", "4c", 0.0398, 0.25, 0.6529], ["P", "4c", 0.2745, 0.25, 0.3836]], "relaxed_in": "r²SCAN", "starting_structure": "a guess, made by putting other elements into another crystal's structure, and relaxing or resizing it with learned potentials"}, "ground_state": {"method": "r²SCAN", "program": "our DFT code", "energy_above_hull_meV_per_atom": 0, "magnetic_order": "none"}, "notes_on_the_results": {"notes": ["Within 1.5 eV of the Fermi level the density of states, per eV and atom and averaged over about 0.1 eV, is highest (1.23) at the lower end of that range. Within 1.5 eV of the Fermi level it is lowest (0.11) at +0.30 eV.", "The remaining notes are on the crystal's structure and ground state.", "Learned potentials relaxed some other structures of this formula and put them higher, and DFT didn't calculate them, so one may still be lower."]}, "run_times": {"this_property": ["Our DFT code, r²SCAN single point with density of states (12 atoms, 300 k-points, 1,800-point k-mesh for the density of states): 32 s on 16 vCPUs (AMD EPYC)."]}}